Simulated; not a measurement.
{"film": "amorphous InGaZnO₄ (cooled at 3 K/ps)", "defect": "one Cl in place of an O", "series": "Cl atoms in place of O in amorphous InGaZnO₄ (cooled at 3 K/ps), from site to site", "method": "Plane-wave PAW DFT in our DFT code, at the one k-point (¼, ¼, ¼) and at the film's own fixed lattice. r²SCAN found the structures, with the middle of a smooth cutoff at 330 eV in the searches and then at 540 eV. HSE06, DD-PBE0 and HISS are single points at those structures, at 510 eV. DD-PBE0 has 1/ε∞ = 0.275 of exact exchange, by the film's calculated ε∞, and HISS is a double range-separated hybrid. An even number of electrons was relaxed without spin, and then tested for a lower magnetic state in r²SCAN, but not in the hybrids. \"HSE06, relaxed\" is no single point, but has each structure converged again in HSE06. At each charge DFT relaxed starting structures about the site. Where a first round of those gave a form of the wanted sort, with an even number of electrons, a learned potential proposed more. The lowest form of that sort was taken, which needn't be the lowest in the cell. Where hops were searched, it then settled, step by step, into any lower minimum that it reaches with its charge kept, either over less than 0.2 eV or, if that minimum is no hop away, by a way no higher than its lowest hop. The film wasn't annealed about it. At +1 it's the ion Cl⁻ at the chosen O's site, or within 2.5 Å of it. At −1, r²SCAN searched for a form that traps two further electrons on metals, of which one lies within 4.2 Å of that site or of the ion. Where there is none, or the level (+1/−1) lies over the conduction edge, it's a shallow donor as far as this search shows, and any such trap is at most metastable. Its starts had the ion at or beside its site, so that form and level are for an ion that has had no time to diffuse away. Parting into a neutral vacancy and a distant ion is often lower, and is estimated apart, where both were calculated. That adds the vacancy's formation energy to that of the added ion that is its cell's lowest in r²SCAN, with no interaction or barrier. Charge 0 wasn't searched, since all three traps of one electron that we tested gave it to the band in a larger cell. A hop moves the defect by over 1.5 Å, or changes which anions are bonded to each other. It keeps its charge all the way, and in r²SCAN has a barrier back of at least 0.15 eV. Ways on which the charge leaves for a band weren't aimed at, and don't count. A move of under 2.5 Å counts only if the ion both loses a metal and gains one. Changing places with an O was hardly searched. A hop may only cross the void that it's in, and leaving that can take several times as much, so the lowest doesn't show how mobile it is. Its hops were aimed at places between the film's atoms. Most leave its own site vacant, though an O may move in. Those by way of a second vacancy, which may be far lower, weren't searched. A hop's barrier is r²SCAN's highest saddle over the start, with no zero-point energy or correction for images. Where it has several, those within 0.1 eV of that one were tested too, and some lower ones, as where its prefactor is large. Its rate adds the waiting time over any of them that lengthens the wait by a quarter or more in some method. An untested one may still be the slowest. A rate is along that one way, and counts no time in any minimum but the start. A hop's end may fall further. A single hop may be undone, so these aren't the activation energies of diffusion. Climbing-image nudged elastic bands (NEBs) ran towards the likeliest neighbouring minima. A saddle was sought at each hump, and any that converged was relaxed down both sides, until saddles, or NEBs with no hump, joined the two ends, or a few rounds had run. The lowest hops found are given, with each sort of end in turn. Rates are from harmonic transition-state theory with quantum modes and no thermal expansion, times Skodje and Truhlar's tunnelling factor for a parabolic barrier. A prefactor is one saddle's rate divided by exp(−barrier/kT), so it includes the zero-point energy, which the barrier leaves out. Every method's rate has r²SCAN's prefactor, in which any other mode within 15 cm⁻¹ of zero counts as 15. The modes are the whole cell's, at the lower cutoff. Structures and charges are r²SCAN's. A way that was still unjoined after a few rounds of NEBs was dropped, unless those put it under every joined hop, in which case more were run. In, Ga and Zn count as bonded to O, F or N within 2.65, 2.35 and 2.5 Å, and to Cl within 0.35 more. Two anions are bonded within 2.1 Å, or 2.3 with Cl. A metal's count of O leaves out an added O₂. Its bond to O is broken or made if it passes that length by 0.15 Å on both sides.", "film's_making": "The film is modelled by 8 cubic, periodic and stoichiometric cells of 168 atoms, with no surface and no hydrogen of their own. A learned potential cooled each from a melt, at 3 K/ps from 1,900 to 700 K, at no pressure. r²SCAN relaxed the cells to zero pressure, though a cube keeps a shear stress of about 1 GPa, and aged them: it put a vacancy (neutral, and +2) or a proton at each O, or a hydride beside each metal atom, relaxed, undid that and relaxed again, and kept any form that was over 0.04 eV lower with no O–O or metal–metal bond. A wider search can still find lower ones. A sputtered or ALD film isn't made so, and its structure may differ.", "known_errors": "At 14 sites of seven such defects in two compositions, r²SCAN's search was repeated with about twice the starts and paths. Two, of F and Cl in an O's place, found lower starts and hadn't ended. Of the others' 14 lowest barriers, eight stayed within 0.05 eV, and six fell, by 3 to 23%, so a lower hop is often missed. Converged again in cells four times as large, in r²SCAN at the lower cutoff, 13 barriers moved by 0.06 eV (root mean square; 4% of their mean), and one of them by about 20%. Another, which moves 26 atoms, didn't converge there. At the same structures, 94 r²SCAN barriers, none of them O₂'s, differed in VASP by 0.05 eV (root mean square; 4% of their mean), and the oxide ion's by 9%. Against the RPA at the same structures, 131 barriers of F, Cl, N₂ and the oxide ion differed by 8% in r²SCAN, 4% in HSE06, 5% in DD-PBE0 and 14% in HISS (root mean squares, over their mean of 1.3 eV). These defects' prefactors weren't tested, and nor was the harmonic approximation.", "lab_check": "We know of no measured barrier or rate that is surely this defect's, so these values are unchecked.", "cell": {"atoms": "In24 Ga24 Zn24 O96", "side_Å": 12.76, "film's_density_g/cm³": 5.88}, "site": "cell 4, site 88 (In2Ga), an O that was chosen at random, apart from its cell's others", "charges": [{"charge": "+1", "start": {"it_is": "a chloride ion", "its_anions": [{"atom": "Cl", "its_metals_(and_how_many_O_each_has)": "Ga at 2.30 Å (3 O), In at 2.49 Å (5 O), In at 2.63 Å (5 O)", "Bader_charge_e": -0.61}]}, "search": "18 relaxations at neighbouring places, 21 NEBs and 22 saddles, some of which may be the same", "hops": [{"hop": "Cl moves to another place", "its_move_Å": 2.31, "its_metals": {"kept": "none", "lost": "In2Ga", "gained": "InZn"}, "from_its_site_at_the_start_and_the_end_Å": [0.5, 2.7], "an_O_ends_within_1_Å_of_where_it_was": false, "saddles_on_the_way": 5, "at_the_highest": "a rearrangement on the way", "film's_change": {"furthest_move": "Cl by 2.31 Å", "move_over_0.5_Å": "1 Cl, 4 O, 2 Ga, 2 Zn and 1 In", "bonds_broken": "2 In–O, 1 Ga–O and 3 Zn–O", "bonds_made": "1 In–O, 2 Ga–O and 3 Zn–O"}, "saddle": {"its_unstable_mode_moves_most": "O", "its_anions": [{"atom": "Cl", "its_metals_(and_how_many_O_each_has)": "Ga at 2.31 Å (3 O), In at 2.50 Å (5 O), In at 2.66 Å (5 O)", "Bader_charge_e": -0.63}], "moving_O's_metals": "Ga at 1.75 Å (3 O), In at 2.08 Å (6 O)", "atoms_within_3.5_Å_of_the_moving_O_xyz": "O 0.00 0.00 0.00; Ga 1.35 -0.82 0.75; In -1.47 -0.28 -1.44; O -2.42 0.94 0.17; Ga 2.04 1.93 0.38; Ga -2.20 0.16 1.79; O 2.86 0.12 0.13; O 1.77 1.82 -1.42; O 1.46 1.67 2.06; Cl 0.88 -2.91 -0.11; O -1.89 -2.31 -0.87; O -0.87 1.41 -2.67; O 1.67 -1.40 2.43; O -0.98 0.14 3.12; Ga 0.31 2.73 -2.01; O -0.08 -1.17 -3.20", "imaginary_wavenumber_cm⁻¹": 104}, "end": {"it_is": "a chloride ion", "its_anions": [{"atom": "Cl", "its_metals_(and_how_many_O_each_has)": "Zn at 2.18 Å (3 O), In at 2.89 Å (5 O)", "Bader_charge_e": -0.63}]}, "end_over_the_start_eV": {"r²SCAN": 0.24, "HSE06": 0.26, "DD-PBE0": 0.26, "HISS": 0.24, "HSE06, relaxed": 0.24}, "barrier_eV": {"r²SCAN": 0.96, "HSE06": 1.04, "DD-PBE0": 1.05, "HISS": 1.11, "HSE06, relaxed": 1.03}, "barrier's_range_across_methods": {"eV": 0.15, "percent_of_their_mean": 14}, "zero-point_change_eV": -0.03, "other_saddles_that_slow_it": [{"over_r²SCAN's_highest_eV": {"r²SCAN": -0.06, "HSE06": -0.06, "DD-PBE0": -0.07, "HISS": -0.06}, "imaginary_wavenumber_cm⁻¹": 38, "zero-point_change_eV": -0.02, "prefactor_THz": {"100 °C": 19.0, "250 °C": 19.0, "400 °C": 19.0}}, {"over_r²SCAN's_highest_eV": {"r²SCAN": -0.07, "HSE06": -0.09, "DD-PBE0": -0.09, "HISS": -0.1}, "imaginary_wavenumber_cm⁻¹": 58, "zero-point_change_eV": -0.02, "prefactor_THz": {"100 °C": 24.0, "250 °C": 24.0, "400 °C": 24.0}}], "rates": {"100 °C": {"prefactor_THz": 32.0, "log10_of_the_rate_per_second": {"r²SCAN": 0.4, "HSE06": -0.7, "DD-PBE0": -0.8, "HISS": -1.5, "HSE06, relaxed": -0.6}, "range_in_decades": 1.9}, "250 °C": {"prefactor_THz": 31.0, "log10_of_the_rate_per_second": {"r²SCAN": 4.0, "HSE06": 3.2, "DD-PBE0": 3.2, "HISS": 2.6, "HSE06, relaxed": 3.3}, "range_in_decades": 1.4}, "400 °C": {"prefactor_THz": 30.0, "log10_of_the_rate_per_second": {"r²SCAN": 6.0, "HSE06": 5.4, "DD-PBE0": 5.4, "HISS": 4.9, "HSE06, relaxed": 5.5}, "range_in_decades": 1.1}}, "notes": ["Its rates count the other saddles given too, while the barrier and the prefactor beside them are those of r²SCAN's highest alone. A height over it is from single points at both saddles, as the search left them, with spin tested only at a narrow gap. Relaxed HSE06 takes HSE06's."]}], "barriers_of_the_other_hops_that_were_found,_in_r²SCAN_at_the_lower_cutoff_eV": [2.36], "notes": ["r²SCAN's search also met a minimum 0.75 eV under the start, with the defect 3.5 Å away and 4 of the atoms moved by over 0.5 Å."]}], "note_on_the_runs": "A run of rough relaxations has up to four, with the time of all and the steps of the longest.", "run_times": ["rough r²SCAN relaxations of a search, in our DFT code, 5 runs (168 atoms): 533 to 1,828 s each on 4 vCPUs (AMD EPYC, Intel Xeon).", "rough r²SCAN bands, with their saddles and descents, in our DFT code, 21 runs (168 atoms): 237 to 5,696 s each on 4 vCPUs (AMD EPYC, AMD EPYC 9755, Intel Xeon).", "r²SCAN saddle search and single point, in our DFT code (168 atoms): 237 s on 8 vCPUs (AMD EPYC).", "single points in HSE06, DD-PBE0, HISS, with the search for lower states, in our DFT code, 2 runs (168 atoms): 39 to 51 s each on one H100.", "HSE06 saddle search and single point, in our DFT code (168 atoms): 53 s on one H100.", "r²SCAN relaxation and single point, in our DFT code (168 atoms): 389 s on 8 vCPUs (Intel Xeon).", "HSE06 relaxation and single point, in our DFT code (168 atoms): 31 s on one H100.", "the whole cell's rough r²SCAN force constants, by finite differences, in our DFT code, 5 runs (168 atoms): 181 to 211 s each on one H100.", "single points in r²SCAN, HSE06, DD-PBE0, HISS, with the search for lower states, in our DFT code, 4 runs (168 atoms): 44 to 73 s each on one H100."]}